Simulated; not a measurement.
{"formula": "La3Y13O24", "space_group": "P1", "property": "spontaneous polarisation and its reversal", "method": {"name": "r²SCAN, with a search for a non-polar structure from which the Berry phase could be followed, at 0 K", "program": "The DFT code, with our own scripts for that search", "known_error": "The search can miss a real ferroelectric, as in our tests it did NaNO₂, which reverses by turning its groups."}, "notes": ["The remaining notes are on the crystal's structure and ground state.", "The gap in r²SCAN is typically 20 to 30% too narrow, by our tests."], "values": {"spontaneous_polarisation_μC_per_cm2": null, "switching_barrier_upper_bound_meV_per_atom": null, "polar_well_depth_upper_bound_meV_per_atom": null, "ideal_switching_field_upper_bound_MV_per_cm": null}, "structure": {"cell": {"a": 9.263, "b": 9.329, "c": 9.332, "alpha": 109.59, "beta": 109.28, "gamma": 109.35}, "sites": [["La", "1a", 0, 0, 0], ["La", "1a", 0.0277, 0.2178, 0.7434], ["La", "1a", 0.8031, 0.5248, 0.7754], ["Y", "1a", 0.0298, 0.7141, 0.2499], ["Y", "1a", 0.0654, 0.5035, 0.5595], ["Y", "1a", 0.251, 0.4723, 0.2846], ["Y", "1a", 0.2784, 0.2477, 0.5244], ["Y", "1a", 0.2828, 0.7508, 0.0289], ["Y", "1a", 0.315, 0.0319, 0.7738], ["Y", "1a", 0.4907, 0.9922, 0.4887], ["Y", "1a", 0.5254, 0.7843, 0.8089], ["Y", "1a", 0.5292, 0.2795, 0.3062], ["Y", "1a", 0.5603, 0.4986, 0.061], ["Y", "1a", 0.7414, 0.9621, 0.2731], ["Y", "1a", 0.7752, 0.7443, 0.5192], ["Y", "1a", 0.777, 0.2506, 0.036], ["O", "1a", 0.0053, 0.2168, 0.4729], ["O", "1a", 0.0113, 0.491, 0.3025], ["O", "1a", 0.0199, 0.2714, 0.0092], ["O", "1a", 0.0481, 0.9669, 0.7537], ["O", "1a", 0.0521, 0.4916, 0.7968], ["O", "1a", 0.0568, 0.7879, 0.05], ["O", "1a", 0.2348, 0.9761, 0.4935], ["O", "1a", 0.2585, 0.221, 0.2672], ["O", "1a", 0.2725, 0.7852, 0.7898], ["O", "1a", 0.2908, 0.716, 0.2663], ["O", "1a", 0.3218, 0.2912, 0.7936], ["O", "1a", 0.3216, 0.5208, 0.5624], ["O", "1a", 0.5067, 0.7047, 0.0151], ["O", "1a", 0.5075, 0.5187, 0.2849], ["O", "1a", 0.5156, 0.0172, 0.2525], ["O", "1a", 0.5337, 0.2354, 0.0565], ["O", "1a", 0.5392, 0.2655, 0.5557], ["O", "1a", 0.5539, 0.0152, 0.757], ["O", "1a", 0.7268, 0.7386, 0.744], ["O", "1a", 0.7357, 0.9749, 0.5239], ["O", "1a", 0.7688, 0.4758, 0.9984], ["O", "1a", 0.7748, 0.0185, 0.0664], ["O", "1a", 0.8069, 0.5049, 0.5045], ["O", "1a", 0.8188, 0.7588, 0.2952]], "relaxed_in": "r²SCAN", "starting_structure": "a guess, made by putting other elements into another crystal's structure, and relaxing or resizing it with learned potentials"}, "ground_state": {"method": "r²SCAN", "program": "dft", "energy_above_hull_meV_per_atom": 16, "magnetic_order": "none"}, "notes_on_the_results": {"notes": ["No polarisation is given. It would be the change from a non-polar structure that lies halfway between the crystal and a copy with its whole polarisation reversed. No such structure was found in the crystal's own cell that the atoms could reach by moving directly, without colliding. A non-polar structure that leads to no such copy may still lie nearby. Each atom is taken straight to a nearby place of its kind in the reversed copy, so routes on which a group turns far, and most on which layers slide, aren't tried."]}}